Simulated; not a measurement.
{"series": "Adsorption of AlHMe2 on monoclinic HfO₂(-111)", "what_changes": "how the surface is ended", "about": "These values are gathered from the members' own records, and the series may have further members that aren't given here. A pair of members is compared in the methods that have both. The methods disagree on it if two put it in opposite orders, each by more than any stated margin, and it's otherwise too close to tell if one is within that margin. Signs are counted likewise. A percentage is null where the mean size is within the margin. Agreement between methods doesn't show that they're right.", "quantities": [{"quantity": "adsorption energy, in eV", "methods_and_checks": ["Plane-wave PAW DFT, with one adsorbate in a periodic slab's cell. A learned potential proposed the poses, r²SCAN+rVV10 relaxed the best, and the other functionals took its lowest structure, which they relaxed again on metals and left as it was elsewhere, so another form may be lower in them. Each value is for the lowest structure found in which the adsorbate stays whole, counted from the clean slab and the free adsorbate, and is negative for binding. A member that reacted in every start, or in effect in its lowest structure, is missing. Reactions weren't searched for and no barrier was calculated, so a member with no remark on a lower product may be only metastable too. Members can also differ in their cell, as each one's coverage shows, and unlike surfaces in their slab's thickness and in how fully they're ended."], "members": [{"member": "bare monoclinic HfO₂(-111)", "note": "0.8 per nm²; Al bonded to the surface's O at 1.79 Å; counted from the monomer, though its vapour can be largely dimers; its class is unchecked against measurements", "r²SCAN+rVV10": -2.8, "rev-vdW-DF2": -2.41, "RPBE-D3": -2.27, "HSE06-D3": -2.91, "ωB97M-V": -2.82}, {"member": "fluorinated monoclinic HfO₂(-111), with 18.3 F per nm²", "note": "0.8 per nm²; H bonded to the surface's Hf at 1.95 Å, with 1 Hf–F bond of the slab opened; counted from a metastable form of the clean slab; counted from the monomer, though its vapour can be largely dimers; the search also met a lower product of a reaction, at -2.43 eV in r²SCAN+rVV10; its class is unchecked against measurements", "r²SCAN+rVV10": -1.78, "rev-vdW-DF2": -1.49, "RPBE-D3": -1.36, "HSE06-D3": -1.88, "ωB97M-V": -1.74}, {"member": "hydroxylated monoclinic HfO₂(-111), with 2.3 terminal OH and 2.3 bridging OH per nm²", "note": "0.8 per nm²; H bonded to the surface's Hf at 2.01 Å, with 1 Hf–O bond of the slab opened; counted from the monomer, though its vapour can be largely dimers; its class is unchecked against measurements", "r²SCAN+rVV10": -2.74, "rev-vdW-DF2": -2.25, "RPBE-D3": -2.06, "HSE06-D3": -2.84, "ωB97M-V": -2.71}], "agreement": {"margin": 0.05, "all methods": {"on_each_member's_sign": {"agree": 3, "disagree": 0}, "on_each_pair's_order": {"agree": 3, "disagree": 0}}, "rev-vdW-DF2 against r²SCAN+rVV10": {"on_each_member's_sign": {"agree": 3, "disagree": 0}, "on_each_pair's_order": {"agree": 3, "disagree": 0}, "mean_difference": 0.39, "mean_absolute_difference_as_percent_of_the_mean_size": 16.0, "mean_absolute_difference_in_changes_between_members_as_percent_of_their_mean_size": 19.6}, "RPBE-D3 against r²SCAN+rVV10": {"on_each_member's_sign": {"agree": 3, "disagree": 0}, "on_each_pair's_order": {"agree": 3, "disagree": 0}, "mean_difference": 0.543, "mean_absolute_difference_as_percent_of_the_mean_size": 22.3, "mean_absolute_difference_in_changes_between_members_as_percent_of_their_mean_size": 25.5}, "HSE06-D3 against r²SCAN+rVV10": {"on_each_member's_sign": {"agree": 3, "disagree": 0}, "on_each_pair's_order": {"agree": 3, "disagree": 0}, "mean_difference": -0.103, "mean_absolute_difference_as_percent_of_the_mean_size": 4.2, "mean_absolute_difference_in_changes_between_members_as_percent_of_their_mean_size": 1.0}, "ωB97M-V against r²SCAN+rVV10": {"on_each_member's_sign": {"agree": 3, "disagree": 0}, "on_each_pair's_order": {"agree": 3, "disagree": 0}, "mean_difference": 0.0167, "mean_absolute_difference_as_percent_of_the_mean_size": 1.2, "mean_absolute_difference_in_changes_between_members_as_percent_of_their_mean_size": 5.9}}}]}